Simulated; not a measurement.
{"material": "R3m InSe(0001) on Pnma BiCuS₂(100)", "family": "junctions of semiconductors and insulators", "design": {"substrate": "BiCuS2", "film": "InSe R3m", "fit": 1}, "method": "One abrupt interface between two stoichiometric slabs in vacuum, at 0 K, with the film strained to the substrate. Indices are on the axes of each space group's standard setting. Each crystal was relaxed beforehand in r²SCAN+rVV10 in VASP. The learned potential PET-MAD ranked its faces and endings, and with D3 chose the arrangement, and but for magnetic metals and some other magnets set the film's thinning and inner displacements and each slab's far face, which DFT holds as they are. r²SCAN+rVV10 in our DFT code (PAW, 480 eV, dipole correction) relaxed up to 6 Å on each side of the interface, and the same atoms of each slab alone, for up to three pairs of endings. The values are those of the pair with the highest work of separation less the cost of its two cuts, which is the potential's less what the bare slabs gain in DFT. Band edges are those of the unstrained bulk crystals in HSE06, plus any spin–orbit shift, lined up by the atoms' potentials in each slab's middle, and followed to the interface along any field there. The spin–orbit shifts of BiCuS₂ are HSE06's own, on that build. They're how far the whole zone's edges move, against the mean potential, when the coupling is turned on. The spin–orbit shifts of InSe are from r²SCAN in VASP.", "check_against_measurements": {"summary": "The valence offsets were compared with published measurements on 103 pairs, whatever face was measured, and the conduction offsets on 40, many of them derived from measured gaps. They were 0.91 and 0.93 eV off (root mean square). Half of the valence offsets were within 0.38 eV, but 19 missed by over 1 eV, and the worst by 3.9 eV. Sorted afterwards, those with a face that is said to be made neutral by a partly filled plane, or with a warning of a field, did no better than predicting no change, and those with a gap of over 6 eV were about 1.2 eV off. The work and the dipole are unchecked. About a fifth of the library was added after this comparison: most of its magnets, ordered alloys and semimetals, every crystal of over 24 atoms, and those with Pr, Nd or a noble gas.", "properties": {"valence offset": {"bar": "missed, with a mean error in a change of 0.92 eV, against a bar of 0.35 and 1.76 for predicting no change", "least_change_taken_as_resolved": "0.95 eV"}, "conduction offset": {"bar": "missed, with a mean error in a change of 0.70 eV, against a bar of 0.35 and 1.42 for predicting no change", "least_change_taken_as_resolved": "0.95 eV"}}}, "known_limit": "Our DFT code often warns that a k-mesh, which is shifted off Γ, lacks the crystal's symmetry. For 107 bulk crystals with that warning, the HSE06 gaps were within 0.1 eV of VASP's. Its effect on the slabs is untested.", "warnings": ["Nothing tests how far the two crystals would react in time, or whether this interface could be grown. Other faces, endings or oxygen contents can give very different values."], "caution": "Some of these results are doubtful; see the notes after them.", "substrate": {"formula": "BiCuS2", "space_group": "Pnma", "lattice_lengths_A": [6.179, 3.892, 14.384], "face": "(100)", "cells_in_the_ending": 1, "outer_planes_before_relaxing": "S₂, Bi₂Cu₂ at 0.8 Å, S₂ at 1.5 Å", "on_the_relaxed_bare_face": "each element's outermost atom lies at a depth of 0.0 Å for S, 0.3 Å for Bi and 1.2 Å for Cu", "hse06_gap_eV": 1.08, "r2scan_rvv10_gap_without_spin_orbit_coupling_eV": 0.73, "spin_orbit_coupling_included": true, "bare_ionisation_energy_eV": 4.8, "bare_electron_affinity_eV": 3.72}, "film": {"formula": "InSe", "space_group": "R3m", "lattice_lengths_A": [4.022, 4.022, 25.297], "face": "(0001)", "cells_in_the_ending": 1, "outer_planes_before_relaxing": "Se, In at 1.3 Å", "on_the_relaxed_bare_face": "each element's outermost atom lies at a depth of 0.0 Å for Se and 1.3 Å for In", "note": "The lattice lengths are the unstrained crystal's, and the bare levels the strained film's.", "hse06_gap_eV": 1.12, "r2scan_rvv10_gap_without_spin_orbit_coupling_eV": 0.8, "spin_orbit_coupling_included": true, "bare_ionisation_energy_eV": 5.68, "bare_electron_affinity_eV": 4.55}, "fit": "4 cells of InSe(0001) on 1 of BiCuS₂(100), with [1-210] along [010], in 56.0 Å² and 112 atoms; the film is strained by +3.2% and −3.2% in the plane and +0.1% along its normal", "values": {"valence_offset_eV": -0.8, "conduction_offset_eV": -0.76, "work_of_separation_J_per_m2": 0.29, "shortest_distance_across_A": 3.46, "interface_dipole_eV": 0.08, "alignment": "staggered (type II), with the lower conduction edge in InSe and the higher valence edge in BiCuS₂"}, "standard_errors": {"valence_offset_eV": 0.2, "conduction_offset_eV": 0.2, "interface_dipole_eV": 0.2}, "definitions": {"valence_offset_eV": "The film's valence edge less the substrate's.", "conduction_offset_eV": "The film's conduction edge less the substrate's.", "work_of_separation_J_per_m2": "The energy to part the interface into two relaxed slabs, with the film still strained.", "shortest_distance_across_A": "The shortest distance between an atom of the substrate and one of the film.", "interface_dipole_eV": "How far joining raises the film's levels against the substrate's, from where a common vacuum level puts them.", "standard_errors": "Rough allowances for tied endings, a field in a slab, charge in r²SCAN's bands or a semimetal's gap on the k-mesh. They aren't statistical, and leave out the method's own error."}, "search": ["the learned potential PET-MAD, with D3's dispersion, relaxed 32 placings, and has a work of separation of 0.34 J/m² for this one", "BiCuS₂ ends, before relaxing and in one cell of its face, in S₂, Bi₂Cu₂ at 0.8 Å, S₂ at 1.5 Å", "InSe ends, before relaxing and in one cell of its face, in Se, In at 1.3 Å"], "other_endings": [], "bonding": "shortest distance across 3.46 Å (Se–Bi, the film's atom first); contacts within 1.17 times their covalent radii and 0.7 Å of both atoms' shortest: none", "structure": {"cell_A": [[3.892, 0.0, 0.0], [0.0, 14.384, 0.0], [0.0, 0.0, 61.44]], "symbols": "S S Bi Cu Cu Bi S S S S Bi Cu Cu Bi S S S S Bi Cu Cu Bi S S S S Bi Cu Cu Bi S S S S Bi Cu Cu Bi S S S S Bi Cu Cu Bi S S S S Bi Cu Cu Bi S S S S Bi Cu Cu Bi S S Se In In Se Se In In Se Se In In Se Se In In Se Se In In Se Se In In Se Se In In Se Se In In Se Se In In Se Se In In Se Se In In Se Se In In Se", "substrate_atoms": 64, "positions_from_the_learned_potential_A": [[2.92, 11.69, 6.59], [0.97, 8.34, 7.32], [0.97, 13.32, 7.29], [0.98, 2.73, 8.2], [2.88, 9.82, 7.78], [2.83, 6.39, 6.99], [2.93, 1.56, 8.17], [0.95, 4.93, 8.28], [2.92, 9.77, 10.01], [0.98, 12.93, 9.84], [0.97, 8.02, 10.46], [0.98, 4.71, 10.56], [2.93, 11.95, 10.64], [2.92, 0.88, 10.65], [2.92, 5.73, 11.31], [0.97, 2.57, 11.39], [2.92, 11.8, 12.91], [0.97, 8.61, 13.01], [0.97, 13.49, 13.59], [0.97, 2.47, 13.68], [2.92, 9.66, 13.72], [2.92, 6.3, 13.81], [2.92, 1.42, 14.39], [0.97, 4.6, 14.49], [2.92, 9.78, 16.0], [0.97, 12.96, 16.1], [0.97, 8.08, 16.68], [0.97, 4.72, 16.77], [2.92, 11.91, 16.81], [2.92, 0.89, 16.9], [2.92, 5.77, 17.48], [0.97, 2.59, 17.58], [2.92, 11.8, 19.09], [0.97, 8.61, 19.19], [0.97, 13.49, 19.77], [0.97, 2.47, 19.86], [2.92, 9.66, 19.9], [2.92, 6.3, 19.99], [2.92, 1.42, 20.57], [0.97, 4.6, 20.67], [2.92, 9.78, 22.18], [0.97, 12.96, 22.28], [0.97, 8.08, 22.85], [0.97, 4.72, 22.94], [2.92, 11.91, 22.99], [2.92, 0.89, 23.08], [2.92, 5.77, 23.66], [0.97, 2.59, 23.76], [2.92, 11.78, 25.28], [0.98, 8.64, 25.37], [0.97, 13.48, 26.03], [0.97, 2.41, 26.02], [2.92, 9.65, 26.13], [2.93, 6.35, 26.22], [2.92, 1.41, 26.79], [0.98, 4.6, 26.63], [2.95, 9.43, 28.42], [0.97, 12.81, 28.51], [1.07, 8.0, 29.74], [1.11, 4.56, 28.85], [2.92, 11.63, 28.51], [2.92, 0.98, 29.36], [2.92, 6.06, 29.36], [0.98, 2.65, 29.96], [2.93, 10.87, 54.85], [0.99, 9.62, 53.58], [0.98, 9.6, 50.79], [0.98, 7.26, 49.52], [0.98, 9.65, 46.4], [2.93, 8.4, 45.14], [2.93, 8.41, 42.35], [0.98, 9.66, 41.08], [2.93, 8.45, 37.96], [0.98, 7.19, 36.72], [2.92, 10.86, 33.89], [2.93, 8.47, 32.65], [0.99, 0.08, 54.85], [2.93, 13.22, 53.58], [2.93, 13.2, 50.79], [2.93, 10.86, 49.52], [2.93, 13.24, 46.4], [0.98, 12.0, 45.14], [0.98, 12.0, 42.35], [2.93, 13.26, 41.08], [0.98, 12.05, 37.96], [2.93, 10.79, 36.7], [0.98, 14.34, 33.95], [0.98, 12.05, 32.55], [2.93, 3.68, 54.85], [0.99, 2.43, 53.58], [0.98, 2.41, 50.79], [0.98, 0.07, 49.52], [0.98, 2.46, 46.4], [2.93, 1.21, 45.14], [2.93, 1.21, 42.35], [0.98, 2.47, 41.08], [2.93, 1.26, 37.96], [0.98, 0.0, 36.72], [2.92, 3.65, 33.89], [2.93, 1.23, 32.72], [0.99, 7.27, 54.85], [2.93, 6.02, 53.58], [2.93, 6.01, 50.79], [2.93, 3.67, 49.52], [2.93, 6.05, 46.4], [0.98, 4.8, 45.14], [0.98, 4.81, 42.35], [2.93, 6.06, 41.08], [0.98, 4.85, 37.96], [2.93, 3.6, 36.69], [0.98, 7.16, 33.94], [0.98, 4.89, 32.59]], "relaxed_positions_A": [[2.92, 11.69, 6.59], [0.97, 8.34, 7.32], [0.97, 13.32, 7.29], [0.98, 2.73, 8.2], [2.88, 9.82, 7.78], [2.83, 6.39, 6.99], [2.93, 1.56, 8.17], [0.95, 4.93, 8.28], [2.92, 9.77, 10.01], [0.98, 12.93, 9.84], [0.97, 8.02, 10.46], [0.98, 4.71, 10.56], [2.93, 11.95, 10.64], [2.92, 0.88, 10.65], [2.92, 5.73, 11.31], [0.97, 2.57, 11.39], [2.92, 11.8, 12.91], [0.97, 8.61, 13.01], [0.97, 13.49, 13.59], [0.97, 2.47, 13.68], [2.92, 9.66, 13.72], [2.92, 6.3, 13.81], [2.92, 1.42, 14.39], [0.97, 4.6, 14.49], [2.92, 9.78, 16.0], [0.97, 12.96, 16.1], [0.97, 8.08, 16.68], [0.97, 4.72, 16.77], [2.92, 11.91, 16.81], [2.92, 0.89, 16.9], [2.92, 5.77, 17.48], [0.97, 2.59, 17.58], [2.92, 11.8, 19.09], [0.97, 8.61, 19.19], [0.97, 13.49, 19.77], [0.97, 2.47, 19.86], [2.92, 9.66, 19.9], [2.92, 6.3, 19.99], [2.92, 1.42, 20.57], [0.97, 4.6, 20.67], [2.92, 9.78, 22.18], [0.97, 12.96, 22.28], [0.97, 8.08, 22.85], [0.97, 4.72, 22.94], [2.92, 11.91, 22.99], [2.92, 0.89, 23.08], [2.92, 5.77, 23.66], [0.97, 2.59, 23.76], [2.92, 11.79, 25.27], [0.96, 8.62, 25.38], [0.98, 13.49, 25.98], [0.97, 2.41, 26.01], [2.91, 9.67, 26.09], [2.9, 6.33, 26.2], [2.92, 1.4, 26.79], [0.96, 4.58, 26.69], [2.93, 9.47, 28.38], [0.99, 12.82, 28.49], [1.06, 8.1, 29.75], [1.33, 4.46, 28.88], [2.93, 11.65, 28.51], [2.95, 0.95, 29.32], [2.79, 6.16, 29.43], [1.01, 2.61, 30.0], [2.93, 10.88, 54.89], [0.99, 9.63, 53.62], [0.98, 9.62, 50.83], [0.98, 7.28, 49.56], [0.98, 9.66, 46.44], [2.92, 8.42, 45.18], [2.92, 8.42, 42.39], [0.98, 9.67, 41.12], [2.92, 8.46, 38.01], [0.98, 7.21, 36.75], [2.92, 10.85, 33.95], [2.91, 8.48, 32.73], [0.98, 0.1, 54.89], [2.93, 13.23, 53.62], [2.92, 13.22, 50.83], [2.92, 10.87, 49.56], [2.92, 13.26, 46.44], [0.98, 12.01, 45.18], [0.98, 12.02, 42.39], [2.92, 13.27, 41.12], [0.98, 12.06, 38.01], [2.92, 10.82, 36.74], [0.98, 14.37, 33.99], [0.98, 12.06, 32.63], [2.93, 3.69, 54.89], [0.99, 2.44, 53.62], [0.98, 2.43, 50.83], [0.98, 0.09, 49.56], [0.98, 2.47, 46.44], [2.92, 1.22, 45.18], [2.92, 1.23, 42.39], [0.98, 2.48, 41.12], [2.92, 1.27, 38.01], [0.98, 0.02, 36.76], [2.92, 3.65, 33.92], [2.93, 1.24, 32.76], [0.98, 7.29, 54.89], [2.93, 6.04, 53.62], [2.92, 6.02, 50.83], [2.92, 3.68, 49.56], [2.92, 6.07, 46.44], [0.98, 4.82, 45.18], [0.98, 4.83, 42.39], [2.92, 6.08, 41.12], [0.98, 4.87, 38.01], [2.92, 3.62, 36.72], [0.97, 7.17, 33.98], [0.97, 4.89, 32.64]], "largest_force_eV_per_A": 0.075}, "notes_on_the_results": {"warnings": ["Alone, the slab of BiCuS₂ has states deep in its gap, as a face that isn't fully reconstructed does. Its bare levels, the dipole and the work may therefore be far from a real surface's, and so may the line-up where the crystals hardly bond.", "In r²SCAN's narrower gaps the two crystals' bands overlap, so charge that passes between them may make the offsets too small.", "The comparison with measurements had no search of the whole zone, and took every spin–orbit shift from r²SCAN, so it doesn't test how the edges of BiCuS₂ are found here."]}, "run_times": ["structure search with the learned potential PET-MAD and D3 (112 atoms): 205 s on 16 vCPUs (AMD EPYC).", "r²SCAN+rVV10 potentials and edges of a bulk crystal in our DFT code, 2 runs (4 to 16 atoms): 8 to 9 s each on 16 vCPUs (AMD EPYC, Intel Xeon).", "HSE06 band edges of a bulk crystal in our DFT code (16 atoms): 8 s on 60 vCPUs (AMD EPYC).", "HSE06 band edges of a bulk crystal in our DFT code (4 atoms): 13 s on 16 vCPUs (AMD EPYC).", "r²SCAN+rVV10 relaxation of a slab in our DFT code, 3 runs (48 to 112 atoms): 61 to 397 s each on 16 vCPUs (Intel Xeon).", "r²SCAN+rVV10 single point of a slab in our DFT code, 3 runs (48 to 112 atoms): 38 to 172 s each on 16 vCPUs (AMD EPYC, Intel Xeon).", "HSE06 band edges of BiCuS₂, at listed points and over the zone, in our DFT code (16 atoms): 25 s on 16 vCPUs (AMD EPYC).", "HSE06 band edges of BiCuS₂ over the zone, without and with spin–orbit coupling, each started from r²SCAN, in our DFT code (16 atoms): 782 s on 16 vCPUs (Intel Xeon).", "HSE06 band edges of InSe, at listed points and over the zone, in our DFT code (4 atoms): 20 s on 16 vCPUs (AMD EPYC)."]}